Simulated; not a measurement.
{"series": "Thermal ALD on Mo₃Si(110) from MoCl4", "what_changes": "the co-reactant", "about": "These values are gathered from the members' own records, and the series may have further members that aren't given here. A pair of members is compared in the methods that have both. The methods disagree on it if two put it in opposite orders, each by more than any stated margin, and it's otherwise too close to tell if one is within that margin. Signs are counted likewise. A percentage is null where the mean size is within the margin. Agreement between methods doesn't show that they're right.", "quantities": [{"quantity": "the lowest temperature at which the film grows, limited or not, in K", "methods_and_checks": ["Our own mean-field simulations of thermal ALD on one face of the film, every 25 °C from 50 to 650 °C, with rate constants from plane-wave DFT: rev-vdW-DF2's structures and vibrations, and each functional's single points. Doses are 10 Pa of the precursor for 2 s and 100 Pa of each co-reactant for 10 s. optB88-vdW is close kin to rev-vdW-DF2, and RPBE has no dispersion, which can give a molecule a false barrier to landing. The model has only the film's own surface and buries free carbon only where a quantity says so, so it can miss the decomposition that ends a real window. It assumes that by-products never return, so that an uphill cycle can run, that a dose of Si or B limits itself, and that just one layer of a compound film can react in a cycle, and mixes freely. It also assumes that H and a co-reactant's own species don't crowd the precursor's, though in DFT's layers they do. Many windows rest on that, so a note gives rev-vdW-DF2's value with shared crowding where it differs. Each cycle has its own list of steps, whose choice can change a carbon-bearing precursor's growth hundreds of times, and decide whether there is any. A full layer can jam, since a step's products need their whole size in it, which can give a false lack of growth. Growth counts as the film's where it's near its composition, the precursor doesn't go on depositing with its residues, and no one foreign solid stays favoured, with over one atom a nm² of its foreign elements on the face, through all the doses (in unlimited growth, the precursor's) of the last cycle, or of most of the last ones where they swing. One usually is after some dose, so a real film may be impure. Growth doesn't count as self-limited where a longer dose of the precursor, or of a co-reactant with Al or Zn, was found to raise the deposit steeply, to several layers. All four functionals put every checked deposition from a halide, a carbonyl or RuO4 too far uphill, by about half of its enthalpy's mean size, so a lack of growth, or etching, may be false even where they agree. This model missed our pass mark against published processes (70% of each outcome right, and temperatures within 50 K, better than guessing their median and 75% in order). So did an earlier version, whose cases guided its changes. It ran at its own doses, on flat faces, and is fitted to no case, but wasn't built blind to any. Growth counted, self-limited or not, at any temperature that the paper tried, unless one foreign solid stayed favoured. The figures are rev-vdW-DF2's. Its new cases are too few for a pass. Of 6 processes that grew the metal, it grew it in 3, but all of those are just old cases with one more dose. In 6 that grew an oxide or a nitride, it grew no metal, but nothing else either. For 7 precursors, its temperatures of decomposition were a mean 219 K from the published ones (42% of the absolute temperature; +162 K with its sign), or 120 K (23%; +40 K) if their carbon can become graphite, against 85 K for guessing their median. Many of the published ones are only upper bounds, and one is disputed. On the old cases, which are no test of the changes, it grew the metal in 19 of the 24 that did (RPBE in 4, and rev-vdW-DF2 in 2 if every adsorbate crowds every other), and wrongly in 3 of the 11 that didn't. It was off by 78 K (16%; +58 K) in 18 lowest reported temperatures of growth, against 47 K for guessing, and by 267 K (50%; +255 K) in 8 of decomposition, or 126 K (24%; +37 K) with graphite, against 86 K. Temperatures outside 50 to 650 °C count as those ends, and without graphite 9 of the 15 precursors didn't decompose below 650 °C. Most of the processes that grew the metal burn the ligands of Ru, Rh or Ir, and none confirms the model's growth from a chloride, or of a silicide or an aluminide. The model also missed our pass mark on published processes for Co, Cu, Ni, Pt, W and four nitrides, with no silicide or aluminide among them. They were listed beforehand, but the model was then changed after runs on closely related cycles, and a few weren't calculated. In rev-vdW-DF2 it grew the metal in 13 of 15 that did (7 if every adsorbate crowds every other, and 4 in RPBE), though two of those were only a Cu precursor's own decomposition. The count stayed at 13 until more of nitrogen's steps were added, which made it 14, but that came after these results had been seen, so the gain is no test. It grew the metal in just 2 of 12 more that had been set aside as poorer tests. It grew a conducting nitride in 2 of 10 that did, and only from 450 °C. Of 28 that gave an oxide, another nitride or nothing, it wrongly grew the conductor in 11 (4 with that crowding), and nothing in 14. With O₂ or O₃ as the only co-reactant, all 12 processes of Co, Cu, Ni and W really gave oxides, but it gave the metal in 7. It was off by a mean 122 K (23% of the absolute temperature; +89 K with its sign) in 11 lowest reported temperatures of growth, most of all on the nitrides, against 79 K for guessing their median. In 11 temperatures of decomposition, many only bounds and none on Cu or Ni, it was off by 264 K (51%; +264 K), or 135 K (26%; +84 K) with graphite, against 66 K. Those figures count as 650 °C the 2 that didn't grow below that, and the 7 that didn't decompose (1 with graphite)."], "members": [{"member": "Si2Cl6 and then H2", "note": "None up to 923 K in RPBE. With shared crowding, 773 K. The model keeps such atoms on top, for another dose to remove, so a real film may be less pure, or that solid. Up to 400 °C the film is etched as MoCl3 in only some functionals (350 to 400 °C in RPBE), so that may be their error. At 350 °C that gas's vapour pressure is about 1e-5 Pa in rev-vdW-DF2, 1e-5 Pa in r²SCAN+rVV10, 1e-6 Pa in optB88-vdW and 1e8 Pa in RPBE.", "rev-vdW-DF2": 398.0, "r²SCAN+rVV10": 423.0, "optB88-vdW": 448.0}, {"member": "Si2H6", "note": "None up to 923 K in rev-vdW-DF2, r²SCAN+rVV10, optB88-vdW and RPBE."}, {"member": "Si3H8", "note": "None up to 923 K in rev-vdW-DF2, r²SCAN+rVV10, optB88-vdW and RPBE."}, {"member": "SiCl4 and then H2", "note": "None up to 923 K in RPBE. With shared crowding, none. At 150 °C rev-vdW-DF2 favours solid MoCl2 after MoCl4, by 0.07 eV an atom; and MoCl2 after SiCl4, by 0.03 eV an atom. The model keeps such atoms on top, for another dose to remove, so a real film may be less pure, or that solid. Up to 400 °C the film is etched as MoCl3 in only some functionals (350 to 400 °C in RPBE), so that may be their error. At 350 °C that gas's vapour pressure is about 1e-5 Pa in rev-vdW-DF2, 1e-5 Pa in r²SCAN+rVV10, 1e-6 Pa in optB88-vdW and 1e8 Pa in RPBE.", "rev-vdW-DF2": 398.0, "r²SCAN+rVV10": 423.0, "optB88-vdW": 448.0}, {"member": "SiH2Cl2", "note": "None up to 923 K in rev-vdW-DF2, r²SCAN+rVV10, optB88-vdW and RPBE."}, {"member": "SiH2I2", "note": "None up to 923 K in rev-vdW-DF2, r²SCAN+rVV10, optB88-vdW and RPBE."}, {"member": "SiH3CH3", "note": "None up to 923 K in rev-vdW-DF2, r²SCAN+rVV10, optB88-vdW and RPBE. The cycles already deposit from 398 K in RPBE (solid C), and only the favouring of that solid keeps this from counting. How much of it would form wasn't calculated. MoCl3 leaves as fast as its vapour pressure in the model allows at 350 to 400 °C in r²SCAN+rVV10. That rate is an upper bound, and the pressure can be several powers of ten off, so any etching, onset or end of growth there is unsure. At 50 °C in rev-vdW-DF2; 100 °C in r²SCAN+rVV10 the cycles don't settle, but swing, and their mean is given. Such swings need the model's uniform layer, and may not be real. In rev-vdW-DF2 at 250 to 400 °C a dose converts or removes nearly all of the main solid in the one layer within reach, so with a deeper reach it might go on."}, {"member": "SiH3Cl", "note": "None up to 923 K in rev-vdW-DF2, r²SCAN+rVV10, optB88-vdW and RPBE."}, {"member": "SiH3N(CH3)2", "note": "None up to 923 K in rev-vdW-DF2, r²SCAN+rVV10, optB88-vdW and RPBE. In rev-vdW-DF2 at 225 to 400 °C a dose converts or removes nearly all of the main solid in the one layer within reach, so with a deeper reach it might go on."}, {"member": "SiH4", "note": "None up to 923 K in rev-vdW-DF2, r²SCAN+rVV10, optB88-vdW and RPBE."}, {"member": "SiH4 and then H2", "note": "None up to 923 K in rev-vdW-DF2, r²SCAN+rVV10, optB88-vdW and RPBE."}, {"member": "SiHCl3 and then H2", "note": "None up to 923 K in rev-vdW-DF2 and r²SCAN+rVV10. With shared crowding, 548 K. Whether the film grows up to 400 °C in rev-vdW-DF2 is reversed if a metal atom can join or leave the film with one halogen, as at a kink. In rev-vdW-DF2 at 150 to 400 °C a dose converts or removes nearly all of the main solid in the one layer within reach, so with a deeper reach it might go on.", "optB88-vdW": 398.0, "RPBE": 398.0}], "agreement": {"margin": 25.0, "all methods but RPBE": {"on_each_member's_sign": {"agree": 2, "disagree": 0}, "on_each_pair's_order": {"agree": 0, "disagree": 0, "too_close_to_tell": 1}}, "all methods": {"on_each_member's_sign": {"agree": 3, "disagree": 0}, "on_each_pair's_order": {"agree": 0, "disagree": 0, "too_close_to_tell": 1}}, "rev-vdW-DF2 against optB88-vdW": {"on_each_member's_sign": {"agree": 2, "disagree": 0}, "on_each_pair's_order": {"agree": 0, "disagree": 0, "too_close_to_tell": 1}, "mean_absolute_difference_as_percent_of_the_mean_size": 11.2, "mean_absolute_difference_in_changes_between_members_as_percent_of_their_mean_size": null}, "r²SCAN+rVV10 against optB88-vdW": {"on_each_member's_sign": {"agree": 2, "disagree": 0}, "on_each_pair's_order": {"agree": 0, "disagree": 0, "too_close_to_tell": 1}, "mean_difference": -25.0, "mean_absolute_difference_as_percent_of_the_mean_size": 5.6, "mean_absolute_difference_in_changes_between_members_as_percent_of_their_mean_size": null}}}, {"quantity": "the width of the film's window of self-limited growth up to 400 °C, in K (25 for each temperature in it)", "methods_and_checks": ["Our own mean-field simulations of thermal ALD on one face of the film, every 25 °C from 50 to 650 °C, with rate constants from plane-wave DFT: rev-vdW-DF2's structures and vibrations, and each functional's single points. Doses are 10 Pa of the precursor for 2 s and 100 Pa of each co-reactant for 10 s. optB88-vdW is close kin to rev-vdW-DF2, and RPBE has no dispersion, which can give a molecule a false barrier to landing. The model has only the film's own surface and buries free carbon only where a quantity says so, so it can miss the decomposition that ends a real window. It assumes that by-products never return, so that an uphill cycle can run, that a dose of Si or B limits itself, and that just one layer of a compound film can react in a cycle, and mixes freely. It also assumes that H and a co-reactant's own species don't crowd the precursor's, though in DFT's layers they do. Many windows rest on that, so a note gives rev-vdW-DF2's value with shared crowding where it differs. Each cycle has its own list of steps, whose choice can change a carbon-bearing precursor's growth hundreds of times, and decide whether there is any. A full layer can jam, since a step's products need their whole size in it, which can give a false lack of growth. Growth counts as the film's where it's near its composition, the precursor doesn't go on depositing with its residues, and no one foreign solid stays favoured, with over one atom a nm² of its foreign elements on the face, through all the doses (in unlimited growth, the precursor's) of the last cycle, or of most of the last ones where they swing. One usually is after some dose, so a real film may be impure. Growth doesn't count as self-limited where a longer dose of the precursor, or of a co-reactant with Al or Zn, was found to raise the deposit steeply, to several layers. All four functionals put every checked deposition from a halide, a carbonyl or RuO4 too far uphill, by about half of its enthalpy's mean size, so a lack of growth, or etching, may be false even where they agree. This model missed our pass mark against published processes (70% of each outcome right, and temperatures within 50 K, better than guessing their median and 75% in order). So did an earlier version, whose cases guided its changes. It ran at its own doses, on flat faces, and is fitted to no case, but wasn't built blind to any. Growth counted, self-limited or not, at any temperature that the paper tried, unless one foreign solid stayed favoured. The figures are rev-vdW-DF2's. Its new cases are too few for a pass. Of 6 processes that grew the metal, it grew it in 3, but all of those are just old cases with one more dose. In 6 that grew an oxide or a nitride, it grew no metal, but nothing else either. For 7 precursors, its temperatures of decomposition were a mean 219 K from the published ones (42% of the absolute temperature; +162 K with its sign), or 120 K (23%; +40 K) if their carbon can become graphite, against 85 K for guessing their median. Many of the published ones are only upper bounds, and one is disputed. On the old cases, which are no test of the changes, it grew the metal in 19 of the 24 that did (RPBE in 4, and rev-vdW-DF2 in 2 if every adsorbate crowds every other), and wrongly in 3 of the 11 that didn't. It was off by 78 K (16%; +58 K) in 18 lowest reported temperatures of growth, against 47 K for guessing, and by 267 K (50%; +255 K) in 8 of decomposition, or 126 K (24%; +37 K) with graphite, against 86 K. Temperatures outside 50 to 650 °C count as those ends, and without graphite 9 of the 15 precursors didn't decompose below 650 °C. Most of the processes that grew the metal burn the ligands of Ru, Rh or Ir, and none confirms the model's growth from a chloride, or of a silicide or an aluminide. The model also missed our pass mark on published processes for Co, Cu, Ni, Pt, W and four nitrides, with no silicide or aluminide among them. They were listed beforehand, but the model was then changed after runs on closely related cycles, and a few weren't calculated. In rev-vdW-DF2 it grew the metal in 13 of 15 that did (7 if every adsorbate crowds every other, and 4 in RPBE), though two of those were only a Cu precursor's own decomposition. The count stayed at 13 until more of nitrogen's steps were added, which made it 14, but that came after these results had been seen, so the gain is no test. It grew the metal in just 2 of 12 more that had been set aside as poorer tests. It grew a conducting nitride in 2 of 10 that did, and only from 450 °C. Of 28 that gave an oxide, another nitride or nothing, it wrongly grew the conductor in 11 (4 with that crowding), and nothing in 14. With O₂ or O₃ as the only co-reactant, all 12 processes of Co, Cu, Ni and W really gave oxides, but it gave the metal in 7. It was off by a mean 122 K (23% of the absolute temperature; +89 K with its sign) in 11 lowest reported temperatures of growth, most of all on the nitrides, against 79 K for guessing their median. In 11 temperatures of decomposition, many only bounds and none on Cu or Ni, it was off by 264 K (51%; +264 K), or 135 K (26%; +84 K) with graphite, against 66 K. Those figures count as 650 °C the 2 that didn't grow below that, and the 7 that didn't decompose (1 with graphite)."], "members": [{"member": "Si2Cl6 and then H2", "note": "With shared crowding, 0 K. The model keeps such atoms on top, for another dose to remove, so a real film may be less pure, or that solid. Up to 400 °C the film is etched as MoCl3 in only some functionals (350 to 400 °C in RPBE), so that may be their error. At 350 °C that gas's vapour pressure is about 1e-5 Pa in rev-vdW-DF2, 1e-5 Pa in r²SCAN+rVV10, 1e-6 Pa in optB88-vdW and 1e8 Pa in RPBE.", "rev-vdW-DF2": 125.0, "r²SCAN+rVV10": 75.0, "optB88-vdW": 100.0, "RPBE": 0.0}, {"member": "Si2H6", "rev-vdW-DF2": 0.0, "r²SCAN+rVV10": 0.0, "optB88-vdW": 0.0, "RPBE": 0.0}, {"member": "Si3H8", "rev-vdW-DF2": 0.0, "r²SCAN+rVV10": 0.0, "optB88-vdW": 0.0, "RPBE": 0.0}, {"member": "SiCl4 and then H2", "note": "With shared crowding, 0 K. At 150 °C rev-vdW-DF2 favours solid MoCl2 after MoCl4, by 0.07 eV an atom; and MoCl2 after SiCl4, by 0.03 eV an atom. The model keeps such atoms on top, for another dose to remove, so a real film may be less pure, or that solid. Up to 400 °C the film is etched as MoCl3 in only some functionals (350 to 400 °C in RPBE), so that may be their error. At 350 °C that gas's vapour pressure is about 1e-5 Pa in rev-vdW-DF2, 1e-5 Pa in r²SCAN+rVV10, 1e-6 Pa in optB88-vdW and 1e8 Pa in RPBE.", "rev-vdW-DF2": 75.0, "optB88-vdW": 25.0, "RPBE": 0.0}, {"member": "SiH2Cl2", "rev-vdW-DF2": 0.0, "r²SCAN+rVV10": 0.0, "optB88-vdW": 0.0, "RPBE": 0.0}, {"member": "SiH2I2", "rev-vdW-DF2": 0.0, "r²SCAN+rVV10": 0.0, "optB88-vdW": 0.0, "RPBE": 0.0}, {"member": "SiH3CH3", "note": "MoCl3 leaves as fast as its vapour pressure in the model allows at 350 to 400 °C in r²SCAN+rVV10. That rate is an upper bound, and the pressure can be several powers of ten off, so any etching, onset or end of growth there is unsure. At 50 °C in rev-vdW-DF2; 100 °C in r²SCAN+rVV10 the cycles don't settle, but swing, and their mean is given. Such swings need the model's uniform layer, and may not be real. In rev-vdW-DF2 at 250 to 400 °C a dose converts or removes nearly all of the main solid in the one layer within reach, so with a deeper reach it might go on.", "rev-vdW-DF2": 0.0, "r²SCAN+rVV10": 0.0, "optB88-vdW": 0.0, "RPBE": 0.0}, {"member": "SiH3Cl", "rev-vdW-DF2": 0.0, "r²SCAN+rVV10": 0.0, "optB88-vdW": 0.0, "RPBE": 0.0}, {"member": "SiH3N(CH3)2", "note": "In rev-vdW-DF2 at 225 to 400 °C a dose converts or removes nearly all of the main solid in the one layer within reach, so with a deeper reach it might go on.", "rev-vdW-DF2": 0.0, "r²SCAN+rVV10": 0.0, "optB88-vdW": 0.0, "RPBE": 0.0}, {"member": "SiH4", "rev-vdW-DF2": 0.0, "r²SCAN+rVV10": 0.0, "optB88-vdW": 0.0, "RPBE": 0.0}, {"member": "SiH4 and then H2", "rev-vdW-DF2": 0.0, "r²SCAN+rVV10": 0.0, "optB88-vdW": 0.0, "RPBE": 0.0}, {"member": "SiHCl3 and then H2", "note": "With shared crowding, 100 K. Whether the film grows up to 400 °C in rev-vdW-DF2 is reversed if a metal atom can join or leave the film with one halogen, as at a kink. In rev-vdW-DF2 at 150 to 400 °C a dose converts or removes nearly all of the main solid in the one layer within reach, so with a deeper reach it might go on.", "rev-vdW-DF2": 0.0, "r²SCAN+rVV10": 0.0}]}]}